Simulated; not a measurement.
{"material": "Pmn2₁ Ag₃PS₄(010) on F-43m BeSe(111)A", "family": "junctions of semiconductors and insulators", "design": {"substrate": "BeSe", "film": "Ag3PS4", "fit": 1}, "method": "One abrupt interface between two stoichiometric slabs in vacuum, at 0 K, with the film strained to the substrate. Indices are on the axes of each space group's standard setting. Each crystal was relaxed beforehand in r²SCAN+rVV10 in VASP. The learned potential PET-MAD ranked its faces and endings, and with D3 chose the arrangement, and but for magnetic metals and some other magnets set the film's thinning and inner displacements and each slab's far face, which DFT holds as they are. r²SCAN+rVV10 in our DFT code (PAW, 480 eV, dipole correction) relaxed up to 6 Å on each side of the interface, and the same atoms of each slab alone, for up to three pairs of endings. The values are those of the pair with the highest work of separation less the cost of its two cuts, which is the potential's less what the bare slabs gain in DFT. Band edges are those of the unstrained bulk crystals in HSE06, plus any spin–orbit shift from r²SCAN in VASP, lined up by the atoms' potentials in each slab's middle, and followed to the interface along any field there.", "check_against_measurements": {"summary": "The valence offsets were compared with published measurements on 103 pairs, whatever face was measured, and the conduction offsets on 40, many of them derived from measured gaps. They were 0.91 and 0.93 eV off (root mean square). Half of the valence offsets were within 0.38 eV, but 19 missed by over 1 eV, and the worst by 3.9 eV. Sorted afterwards, those with a face that is said to be made neutral by a partly filled plane, or with a warning of a field, did no better than predicting no change, and those with a gap of over 6 eV were about 1.2 eV off. The work and the dipole are unchecked. About a fifth of the library was added after this comparison: most of its magnets, ordered alloys and semimetals, every crystal of over 24 atoms, and those with Pr, Nd or a noble gas.", "properties": {"valence offset": {"bar": "missed, with a mean error in a change of 0.92 eV, against a bar of 0.35 and 1.76 for predicting no change", "least_change_taken_as_resolved": "0.95 eV"}, "conduction offset": {"bar": "missed, with a mean error in a change of 0.70 eV, against a bar of 0.35 and 1.42 for predicting no change", "least_change_taken_as_resolved": "0.95 eV"}}}, "known_limit": "Our DFT code often warns that a k-mesh, which is shifted off Γ, lacks the crystal's symmetry. For 107 bulk crystals with that warning, the HSE06 gaps were within 0.1 eV of VASP's. Its effect on the slabs is untested.", "warnings": ["Nothing tests how far the two crystals would react in time, or whether this interface could be grown. Other faces, endings or oxygen contents can give very different values."], "caution": "Some of these results are doubtful; see the notes after them.", "substrate": {"formula": "BeSe", "space_group": "F-43m", "lattice_lengths_A": [5.156, 5.156, 5.156], "face": "(111)A", "cells_in_the_ending": 4, "outer_planes_before_relaxing": "Be₃, Se₄ at 0.7 Å, Be₄ at 3.0 Å", "on_the_relaxed_bare_face": "each element's outermost atom lies at a depth of 0.0 Å for Be and 0.1 Å for Se", "hse06_gap_eV": 3.34, "r2scan_rvv10_gap_without_spin_orbit_coupling_eV": 3.06, "spin_orbit_coupling_included": true, "bare_ionisation_energy_eV": 5.65, "bare_electron_affinity_eV": 2.32}, "film": {"formula": "Ag3PS4", "space_group": "Pmn2_1", "lattice_lengths_A": [7.557, 6.855, 6.489], "face": "(010)", "cells_in_the_ending": 1, "outer_planes_before_relaxing": "S₂, Ag₂ at 0.3 Å, PS at 1.0 Å, Ag at 1.4 Å", "on_the_relaxed_bare_face": "each element's outermost atom lies at a depth of 0.0 Å for S, 1.0 Å for Ag and 1.1 Å for P", "note": "The lattice lengths are the unstrained crystal's, and the bare levels the strained film's.", "hse06_gap_eV": 2.3, "r2scan_rvv10_gap_without_spin_orbit_coupling_eV": 1.55, "spin_orbit_coupling_included": true, "bare_ionisation_energy_eV": 6.18, "bare_electron_affinity_eV": 3.88}, "fit": "2 cells of Ag₃PS₄(010) on 8 of BeSe(111)A, with [100] along [10-1], in 92.1 Å² and 256 atoms; the film is strained by −2.7% and −3.5% in the plane and +3.6% along its normal", "values": {"valence_offset_eV": -0.15, "conduction_offset_eV": -1.19, "work_of_separation_J_per_m2": 0.67, "shortest_distance_across_A": 2.15, "interface_dipole_eV": 0.37, "alignment": "staggered (type II), with the lower conduction edge in Ag₃PS₄ and the higher valence edge in BeSe"}, "standard_errors": {}, "definitions": {"valence_offset_eV": "The film's valence edge less the substrate's.", "conduction_offset_eV": "The film's conduction edge less the substrate's.", "work_of_separation_J_per_m2": "The energy to part the interface into two relaxed slabs, with the film still strained.", "shortest_distance_across_A": "The shortest distance between an atom of the substrate and one of the film.", "interface_dipole_eV": "How far joining raises the film's levels against the substrate's, from where a common vacuum level puts them."}, "search": ["the learned potential PET-MAD, with D3's dispersion, relaxed 32 placings of 2 pairs of endings, and has a work of separation of 0.69 J/m² for this one", "BeSe(111)A is made neutral by a partly filled outer plane, and ends, before relaxing and in 4 cells of its face, in Be₃, Se₄ at 0.7 Å, Be₄ at 3.0 Å", "Ag₃PS₄ ends, before relaxing and in one cell of its face, in S₂, Ag₂ at 0.3 Å, PS at 1.0 Å, Ag at 1.4 Å"], "other_endings": ["in the same DFT with BeSe ending in Se, Be₄ at 2.2 Å, Se₄ at 3.0 Å, which ranks 0.46 J/m² behind: valence offset +1.65 eV, conduction offset +0.61 eV, dipole +0.30 eV and work of separation 0.50 J/m², with a bare ionisation energy of 7.53 eV for BeSe and Ag–Se nearest across (its joined cell's furthest atom, of Se, moved 1.93 Å; less sure, for states deep in a bare slab's gap, a rearranged joined cell and a rearranged bare slab)"], "bonding": "shortest distance across 2.15 Å (S–Be, the film's atom first); contacts within 1.17 times their covalent radii and 0.7 Å of both atoms' shortest: S–Be 4.3 per nm² at 2.15 Å, Ag–Se 4.3 per nm² at 2.65–2.66 Å", "structure": {"cell_A": [[7.291, 0.0, 0.0], [0.0, 12.628, 0.0], [0.0, 0.0, 64.0]], "symbols": "Be Se Se Se Se Be Be Be Be Se Se Se Se Be Be Be Be Se Se Se Se Be Be Be Be Se Se Se Se Be Be Be Be Se Se Se Se Be Be Be Be Se Se Se Se Be Be Be Be Se Se Se Se Be Be Be Be Se Se Se Se Be Be Be Be Se Se Se Se Be Be Be Be Se Se Se Se Be Be Be Be Se Se Se Se Be Be Be Be Se Se Se Se Be Be Be Be Se Se Se Se Be Be Be Be Se Se Se Se Be Be Be Be Se Se Se Se Be Be Be Be Se Se Se Se Be Be Be S S Ag Ag P S Ag S S Ag S P Ag Ag S S S S Ag Ag P S Ag S S Ag S P Ag Ag S S S S Ag Ag P S Ag S S Ag S P Ag Ag S S S S Ag Ag P S Ag S S Ag S P Ag Ag S S S S Ag Ag P S Ag S S Ag S P Ag Ag S S S S Ag Ag P S Ag S S Ag S P Ag Ag S S S S Ag Ag P S Ag S S Ag S P Ag Ag S S S S Ag Ag P S Ag S S Ag S P Ag Ag S S", "substrate_atoms": 128, "positions_from_the_learned_potential_A": [[1.83, 3.15, 7.01], [1.83, 1.05, 7.11], [3.64, 4.2, 7.11], [5.47, 1.05, 7.07], [0.01, 4.2, 7.11], [1.82, 5.4, 7.98], [7.17, 2.03, 7.97], [5.47, 5.26, 8.05], [3.77, 2.03, 7.98], [3.65, 2.1, 10.2], [5.47, 5.26, 10.22], [0.0, 2.1, 10.2], [1.83, 5.26, 10.21], [7.27, 0.01, 10.95], [1.82, 3.16, 10.94], [3.67, 0.01, 10.95], [5.47, 3.13, 10.95], [5.47, 3.16, 13.17], [7.29, 6.31, 13.17], [1.82, 3.16, 13.17], [0.0, 0.0, 13.17], [1.82, 1.05, 13.91], [3.65, 4.21, 13.91], [5.47, 1.05, 13.91], [7.29, 4.21, 13.91], [7.29, 4.21, 16.15], [5.47, 1.05, 16.15], [3.65, 4.21, 16.15], [1.82, 1.05, 16.15], [3.65, 2.1, 16.89], [5.47, 5.26, 16.89], [7.29, 2.1, 16.89], [1.82, 5.26, 16.89], [1.82, 5.26, 19.12], [7.29, 2.1, 19.12], [5.47, 5.26, 19.12], [3.65, 2.1, 19.12], [5.47, 3.16, 19.87], [7.29, 6.31, 19.87], [1.82, 3.16, 19.87], [0.0, 0.0, 19.87], [7.29, -0.0, 22.1], [1.82, 3.16, 22.1], [3.65, -0.0, 22.1], [5.47, 3.16, 22.1], [7.29, 4.21, 22.84], [5.47, 1.05, 22.84], [3.65, 4.21, 22.84], [1.82, 1.05, 22.84], [1.82, 1.05, 25.05], [3.64, 4.21, 25.07], [5.47, 1.05, 25.05], [7.29, 4.24, 25.07], [1.84, 5.27, 25.84], [0.0, 2.13, 25.77], [5.45, 5.27, 25.84], [3.64, 2.09, 25.76], [3.65, 2.04, 27.99], [5.41, 5.19, 28.1], [0.0, 1.92, 27.89], [1.89, 5.19, 28.1], [1.67, 3.06, 28.58], [3.64, 12.47, 28.2], [5.62, 3.06, 28.58], [5.47, 9.47, 7.01], [5.47, 7.37, 7.11], [7.29, 10.52, 7.11], [1.82, 7.36, 7.07], [3.65, 10.52, 7.11], [5.47, 11.71, 7.98], [3.53, 8.35, 7.97], [1.83, 11.57, 8.05], [0.13, 8.35, 7.98], [0.0, 8.42, 10.2], [1.82, 11.58, 10.22], [3.65, 8.42, 10.2], [5.47, 11.58, 10.21], [3.63, 6.33, 10.95], [5.47, 9.47, 10.94], [0.02, 6.33, 10.95], [1.83, 9.45, 10.95], [1.82, 9.47, 13.17], [3.65, 12.63, 13.17], [5.47, 9.47, 13.17], [3.65, 6.31, 13.17], [5.47, 7.37, 13.91], [0.0, 10.52, 13.91], [1.82, 7.37, 13.91], [3.65, 10.52, 13.91], [3.65, 10.52, 16.15], [1.82, 7.37, 16.15], [7.29, 10.52, 16.15], [5.47, 7.37, 16.15], [7.29, 8.42, 16.89], [1.82, 11.58, 16.89], [3.65, 8.42, 16.89], [5.47, 11.58, 16.89], [5.47, 11.58, 19.12], [3.65, 8.42, 19.12], [1.82, 11.58, 19.12], [7.29, 8.42, 19.12], [1.82, 9.47, 19.87], [3.65, 12.63, 19.87], [5.47, 9.47, 19.87], [3.65, 6.31, 19.87], [3.65, 6.31, 22.1], [5.47, 9.47, 22.1], [7.29, 6.31, 22.1], [1.82, 9.47, 22.1], [3.65, 10.52, 22.84], [1.82, 7.37, 22.84], [7.29, 10.52, 22.84], [5.47, 7.37, 22.84], [5.45, 7.36, 25.05], [7.29, 10.54, 25.08], [1.84, 7.36, 25.06], [3.64, 10.53, 25.09], [5.47, 11.59, 25.84], [3.64, 8.43, 25.86], [1.82, 11.59, 25.84], [7.29, 8.41, 25.72], [7.29, 8.34, 27.9], [1.75, 11.51, 28.12], [3.65, 8.28, 28.05], [5.54, 11.52, 28.12], [5.42, 9.39, 28.62], [0.0, 6.15, 28.16], [1.87, 9.38, 28.62], [1.99, 6.08, 56.99], [5.28, 6.08, 56.99], [1.57, 3.9, 55.96], [5.69, 3.91, 55.96], [3.64, 0.33, 55.91], [3.63, 2.37, 55.82], [7.28, 6.31, 55.4], [7.28, 2.53, 54.69], [3.65, 5.72, 54.04], [3.63, 3.06, 53.39], [7.28, 5.54, 52.98], [7.28, 3.5, 52.86], [2.18, 0.43, 52.26], [5.1, 0.45, 52.24], [1.63, 2.88, 51.82], [5.63, 2.9, 51.81], [1.99, 6.05, 49.72], [5.27, 6.03, 49.71], [1.5, 3.63, 49.35], [5.78, 3.59, 49.33], [3.63, 0.32, 48.64], [3.62, 2.37, 48.56], [7.29, 6.31, 48.24], [0.01, 2.57, 47.62], [3.65, 5.72, 46.8], [3.65, 3.14, 46.19], [7.26, 5.53, 45.87], [7.28, 3.49, 45.79], [2.13, 0.43, 45.1], [5.14, 0.48, 45.08], [1.63, 2.88, 44.71], [5.63, 2.9, 44.71], [1.99, 6.05, 42.62], [5.27, 6.03, 42.61], [1.5, 3.63, 42.24], [5.78, 3.59, 42.22], [3.63, 0.32, 41.53], [3.62, 2.37, 41.46], [7.29, 6.31, 41.14], [0.01, 2.57, 40.52], [3.65, 5.72, 39.7], [3.65, 3.14, 39.08], [7.26, 5.53, 38.76], [7.28, 3.49, 38.69], [2.13, 0.43, 37.99], [5.14, 0.48, 37.97], [1.63, 2.88, 37.61], [5.63, 2.9, 37.6], [1.99, 6.05, 35.51], [5.27, 6.03, 35.5], [1.45, 3.63, 35.12], [5.83, 3.61, 35.09], [3.63, 0.36, 34.43], [3.64, 2.4, 34.5], [7.28, 6.08, 33.98], [0.01, 2.41, 33.45], [3.63, 5.88, 32.54], [3.65, 3.38, 32.2], [7.27, 5.35, 31.61], [7.29, 3.31, 31.62], [1.97, 0.1, 30.49], [5.27, 0.09, 30.51], [1.74, 2.67, 30.67], [5.55, 2.65, 30.68], [1.99, 12.39, 56.99], [5.28, 12.4, 56.99], [1.57, 10.22, 55.96], [5.69, 10.22, 55.96], [3.64, 6.64, 55.91], [3.63, 8.69, 55.82], [7.28, 12.63, 55.4], [7.28, 8.84, 54.69], [3.65, 12.04, 54.04], [3.63, 9.38, 53.39], [7.28, 11.85, 52.98], [7.28, 9.81, 52.86], [2.18, 6.75, 52.26], [5.1, 6.76, 52.24], [1.63, 9.19, 51.82], [5.63, 9.21, 51.81], [1.99, 12.37, 49.72], [5.27, 12.34, 49.71], [1.5, 9.95, 49.35], [5.78, 9.9, 49.33], [3.63, 6.64, 48.64], [3.62, 8.68, 48.56], [7.29, 12.62, 48.24], [0.01, 8.88, 47.62], [3.65, 12.03, 46.8], [3.65, 9.46, 46.19], [7.26, 11.84, 45.87], [7.28, 9.8, 45.79], [2.13, 6.74, 45.1], [5.14, 6.79, 45.08], [1.63, 9.19, 44.71], [5.63, 9.21, 44.71], [1.99, 12.37, 42.62], [5.27, 12.34, 42.61], [1.5, 9.95, 42.24], [5.78, 9.9, 42.22], [3.63, 6.64, 41.53], [3.62, 8.68, 41.46], [7.29, 12.62, 41.14], [0.01, 8.88, 40.52], [3.65, 12.03, 39.7], [3.65, 9.46, 39.08], [7.26, 11.84, 38.76], [7.28, 9.8, 38.69], [2.13, 6.74, 37.99], [5.14, 6.79, 37.97], [1.63, 9.19, 37.61], [5.63, 9.21, 37.6], [1.99, 12.37, 35.51], [5.27, 12.34, 35.5], [1.46, 9.94, 35.12], [5.84, 9.92, 35.1], [3.63, 6.67, 34.43], [3.65, 8.71, 34.49], [7.28, 12.43, 34.03], [0.01, 8.69, 33.47], [3.62, 12.25, 32.51], [3.64, 9.75, 32.22], [7.28, 11.63, 31.7], [7.29, 9.6, 31.64], [2.12, 6.42, 30.47], [5.1, 6.42, 30.46], [1.75, 8.97, 30.7], [5.54, 8.96, 30.71]], "relaxed_positions_A": [[1.83, 3.15, 7.01], [1.83, 1.05, 7.11], [3.64, 4.2, 7.11], [5.47, 1.05, 7.07], [0.01, 4.2, 7.11], [1.82, 5.4, 7.98], [7.17, 2.03, 7.97], [5.47, 5.26, 8.05], [3.77, 2.03, 7.98], [3.65, 2.1, 10.2], [5.47, 5.26, 10.22], [0.0, 2.1, 10.2], [1.83, 5.26, 10.21], [7.27, 0.01, 10.95], [1.82, 3.16, 10.94], [3.67, 0.01, 10.95], [5.47, 3.13, 10.95], [5.47, 3.16, 13.17], [7.29, 6.31, 13.17], [1.82, 3.16, 13.17], [0.0, 0.0, 13.17], [1.82, 1.05, 13.91], [3.65, 4.21, 13.91], [5.47, 1.05, 13.91], [7.29, 4.21, 13.91], [7.29, 4.21, 16.15], [5.47, 1.05, 16.15], [3.65, 4.21, 16.15], [1.82, 1.05, 16.15], [3.65, 2.1, 16.89], [5.47, 5.26, 16.89], [7.29, 2.1, 16.89], [1.82, 5.26, 16.89], [1.82, 5.26, 19.12], [7.29, 2.1, 19.12], [5.47, 5.26, 19.12], [3.65, 2.1, 19.12], [5.47, 3.16, 19.87], [7.29, 6.31, 19.87], [1.82, 3.16, 19.87], [0.0, 0.0, 19.87], [7.29, 0.0, 22.1], [1.82, 3.16, 22.1], [3.65, 0.0, 22.1], [5.47, 3.16, 22.1], [7.29, 4.21, 22.84], [5.47, 1.05, 22.84], [3.65, 4.21, 22.84], [1.82, 1.05, 22.84], [1.82, 1.05, 25.05], [3.64, 4.21, 25.08], [5.47, 1.05, 25.05], [7.29, 4.23, 25.08], [1.84, 5.28, 25.83], [-0.0, 2.12, 25.79], [5.45, 5.27, 25.83], [3.64, 2.1, 25.76], [3.65, 2.04, 28.01], [5.41, 5.18, 28.12], [0.0, 1.92, 27.92], [1.88, 5.19, 28.12], [1.68, 3.06, 28.6], [3.65, 12.47, 28.21], [5.62, 3.06, 28.6], [5.47, 9.47, 7.01], [5.47, 7.37, 7.11], [7.29, 10.52, 7.11], [1.82, 7.36, 7.07], [3.65, 10.52, 7.11], [5.47, 11.71, 7.98], [3.53, 8.35, 7.97], [1.83, 11.57, 8.05], [0.13, 8.35, 7.98], [0.0, 8.42, 10.2], [1.82, 11.58, 10.22], [3.65, 8.42, 10.2], [5.47, 11.58, 10.21], [3.63, 6.33, 10.95], [5.47, 9.47, 10.94], [0.02, 6.33, 10.95], [1.83, 9.45, 10.95], [1.82, 9.47, 13.17], [3.65, 12.63, 13.17], [5.47, 9.47, 13.17], [3.65, 6.31, 13.17], [5.47, 7.37, 13.91], [0.0, 10.52, 13.91], [1.82, 7.37, 13.91], [3.65, 10.52, 13.91], [3.65, 10.52, 16.15], [1.82, 7.37, 16.15], [7.29, 10.52, 16.15], [5.47, 7.37, 16.15], [7.29, 8.42, 16.89], [1.82, 11.58, 16.89], [3.65, 8.42, 16.89], [5.47, 11.58, 16.89], [5.47, 11.58, 19.12], [3.65, 8.42, 19.12], [1.82, 11.58, 19.12], [7.29, 8.42, 19.12], [1.82, 9.47, 19.87], [3.65, 12.63, 19.87], [5.47, 9.47, 19.87], [3.65, 6.31, 19.87], [3.65, 6.31, 22.1], [5.47, 9.47, 22.1], [7.29, 6.31, 22.1], [1.82, 9.47, 22.1], [3.65, 10.52, 22.84], [1.82, 7.37, 22.84], [7.29, 10.52, 22.84], [5.47, 7.37, 22.84], [5.45, 7.36, 25.06], [7.29, 10.54, 25.09], [1.84, 7.37, 25.06], [3.64, 10.53, 25.1], [5.47, 11.6, 25.83], [3.64, 8.43, 25.87], [1.82, 11.6, 25.83], [7.29, 8.41, 25.72], [7.29, 8.34, 27.92], [1.75, 11.52, 28.14], [3.65, 8.29, 28.08], [5.54, 11.52, 28.15], [5.42, 9.39, 28.64], [0.0, 6.16, 28.19], [1.86, 9.39, 28.63], [1.99, 6.06, 57.0], [5.29, 6.06, 57.01], [1.57, 3.89, 55.98], [5.69, 3.89, 55.97], [3.64, 0.31, 55.92], [3.63, 2.36, 55.83], [7.28, 6.3, 55.42], [7.28, 2.51, 54.7], [3.65, 5.7, 54.05], [3.63, 3.04, 53.4], [7.28, 5.52, 52.99], [7.28, 3.48, 52.88], [2.18, 0.42, 52.28], [5.1, 0.43, 52.25], [1.63, 2.86, 51.83], [5.63, 2.88, 51.82], [1.99, 6.03, 49.74], [5.27, 6.01, 49.73], [1.5, 3.62, 49.36], [5.78, 3.57, 49.34], [3.63, 0.31, 48.65], [3.62, 2.35, 48.57], [7.29, 6.29, 48.26], [0.01, 2.55, 47.64], [3.65, 5.7, 46.82], [3.65, 3.13, 46.2], [7.26, 5.51, 45.88], [7.28, 3.47, 45.8], [2.13, 0.41, 45.11], [5.14, 0.46, 45.09], [1.63, 2.86, 44.73], [5.63, 2.88, 44.72], [1.99, 6.03, 42.63], [5.27, 6.01, 42.62], [1.5, 3.62, 42.26], [5.78, 3.57, 42.24], [3.63, 0.31, 41.55], [3.62, 2.35, 41.47], [7.29, 6.29, 41.15], [0.01, 2.55, 40.53], [3.65, 5.7, 39.71], [3.65, 3.13, 39.1], [7.26, 5.51, 38.78], [7.28, 3.47, 38.7], [2.13, 0.41, 38.01], [5.14, 0.46, 37.99], [1.63, 2.86, 37.62], [5.63, 2.88, 37.61], [1.99, 6.03, 35.53], [5.27, 6.01, 35.52], [1.47, 3.61, 35.14], [5.83, 3.6, 35.12], [3.63, 0.34, 34.43], [3.64, 2.38, 34.51], [7.28, 6.1, 34.02], [0.01, 2.42, 33.47], [3.62, 5.88, 32.54], [3.65, 3.39, 32.22], [7.27, 5.35, 31.63], [7.29, 3.32, 31.64], [1.9, 0.12, 30.48], [5.34, 0.1, 30.5], [1.74, 2.66, 30.71], [5.55, 2.65, 30.71], [1.99, 12.38, 57.0], [5.29, 12.38, 57.01], [1.57, 10.2, 55.98], [5.69, 10.2, 55.97], [3.64, 6.62, 55.92], [3.63, 8.67, 55.83], [7.28, 12.61, 55.42], [7.28, 8.83, 54.7], [3.65, 12.02, 54.05], [3.63, 9.36, 53.4], [7.28, 11.83, 52.99], [7.28, 9.79, 52.88], [2.18, 6.73, 52.28], [5.1, 6.74, 52.25], [1.63, 9.17, 51.83], [5.63, 9.19, 51.82], [1.99, 12.35, 49.74], [5.27, 12.32, 49.73], [1.5, 9.93, 49.36], [5.78, 9.88, 49.34], [3.63, 6.62, 48.65], [3.62, 8.66, 48.57], [7.29, 12.61, 48.26], [0.01, 8.86, 47.64], [3.65, 12.02, 46.82], [3.65, 9.44, 46.2], [7.26, 11.82, 45.88], [7.28, 9.78, 45.8], [2.13, 6.73, 45.11], [5.14, 6.78, 45.09], [1.63, 9.17, 44.73], [5.63, 9.19, 44.72], [1.99, 12.35, 42.63], [5.27, 12.32, 42.62], [1.5, 9.93, 42.26], [5.78, 9.88, 42.24], [3.63, 6.62, 41.55], [3.62, 8.66, 41.47], [7.29, 12.61, 41.15], [0.01, 8.86, 40.53], [3.65, 12.02, 39.71], [3.65, 9.44, 39.1], [7.26, 11.82, 38.78], [7.28, 9.78, 38.7], [2.13, 6.73, 38.01], [5.14, 6.78, 37.99], [1.63, 9.17, 37.62], [5.63, 9.19, 37.61], [1.99, 12.35, 35.53], [5.27, 12.32, 35.52], [1.47, 9.92, 35.15], [5.83, 9.91, 35.12], [3.63, 6.65, 34.44], [3.64, 8.69, 34.49], [7.28, 12.47, 34.08], [0.01, 8.69, 33.5], [3.62, 12.27, 32.51], [3.65, 9.78, 32.23], [7.28, 11.63, 31.75], [7.29, 9.6, 31.68], [2.11, 6.43, 30.47], [5.11, 6.43, 30.46], [1.75, 8.96, 30.74], [5.54, 8.96, 30.74]], "largest_force_eV_per_A": 0.04}, "notes_on_the_results": {"warnings": ["BeSe's bare levels, and so the dipole, are those of its partly filled plane, and may be far from a real surface's. So may the line-up, where the crystals hardly bond."]}, "run_times": ["structure search with the learned potential PET-MAD and D3 (256 atoms): 770 s on 16 vCPUs (AMD EPYC).", "r²SCAN+rVV10 potentials and edges of a bulk crystal in our DFT code, 2 runs (2 to 16 atoms): 5 to 18 s each on 16 vCPUs (Intel Xeon).", "HSE06 band edges of a bulk crystal in our DFT code, 2 runs (2 to 16 atoms): 8 to 9 s each on 16 vCPUs (AMD EPYC).", "r²SCAN+rVV10 relaxation of a slab in our DFT code, 5 runs (128 to 256 atoms): 96 to 1,362 s each on 16 vCPUs (AMD EPYC, Intel Xeon).", "r²SCAN+rVV10 single point of a slab in our DFT code, 5 runs (128 to 256 atoms): 72 to 651 s each on 16 vCPUs (AMD EPYC)."]}